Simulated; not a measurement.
{"property": "cleavage with guests", "host": "GaN", "host_structure": "wurtzite", "plane": "(1 0 -1 0)", "guest": "Ge on Ga sites", "coverage": "1.51 per nm², which is 1 in 4 of the plane's own cells", "series": ["The cleavage of wurtzite GaN on (1 0 -1 0), with guests on Ga sites, 1 in 4 cells", "The cleavage of wurtzite GaN on (1 0 -1 0), with Ge on Ga sites"], "definition": "The guests lie in an ordered sheet at the cut. The work of separation is the energy to part the crystal at a cut, per unit area, and so is the sum of the two new faces' energies. The rigid one moves the two sides apart with no atom relaxed, and the traction is its slope with the opening. The relaxed work's change for each guest is the guest's energy on the new face less that in the crystal, which is the segregation energy in Rice and Wang's theory of embrittlement. A negative one weakens the crystal. The number of guests is fixed, as in a fast fracture, and every cell is neutral. The relaxed work takes them from their lowest form in the crystal to their lowest on a face, and the rigid one parts the crystal as it has relaxed around them. The rigid values are those of one cut. The cut one layer further along, or one that leaves the guests on the other half, can be weaker. Other defects of the same atoms in the crystal, such as an interstitial guest beside a vacancy, weren't searched, and may be lower. The z axis is the plane's normal, so a slab's upper face is (1 0 -1 0).", "method": "r²SCAN in VASP 6.6.1 (a patched build), on 64 sites that are 11.0 Å thick, in a cell of 8.22 × 8.22 Å at 78°, with about 12.5 Å of vacuum once they're apart. The learned potential PET-MAD ranked the plane's cuts, of which r²SCAN's lowest was taken, and searched the clean faces for a reconstruction in this cell. It then relaxed the guest from the faces' outermost Ga sites, and from each sort of Ga site in the crystal, in 58 relaxations. r²SCAN relaxed the lowest forms, and every value and structure here is DFT's. In the crystal the plane's lattice and the cell's lean were held, and its height relaxed on the coarser mesh, so the traction at no opening isn't quite zero. Moments were tried with the guest in the crystal and on a face. Proposed forms in which a layer peels off were left out, since in a metastable crystal they begin another phase. So were clean faces on which the search's heat or hard shakes had put an atom on another element's site, or sunk one metal below another, which takes diffusion. The slab's middle, with 16 of its atoms, was held as in the crystal. The rest was relaxed on 8 k-points, and the energy is on 15 k-points, with Gaussian smearing of 0.1 eV and, where its faces differ, a dipole correction. A relaxation had that only if the slab has a gap and its two vacuum levels differ by over 1 eV. The closed cell has the same points in the plane, and its cut was opened by lengthening its third vector, with fewer points along that as it opens. All values are from plane waves to 600 eV and the PAW datasets Ga_h, N_GW_new and Ge_d_GW. Stresses were corrected for the basis's Pulay stress. Moments, parallel on each face, were tried on the atoms that lose bonds, in the rigid cut and in any low slab with a gap under 0.6 eV. A magnetic state is given if it's over 4 meV lower, so where moments are just setting in, a traction can be too high by a few per cent of the peak. PBEsol and r²SCAN+rVV10 repeated the key energies, and the traction at r²SCAN's peak, as single points on its structures, strained to their own lattices, but for r²SCAN+rVV10, which is on r²SCAN's. HSE06 repeated the relaxed work on the unstrained structures and 4 k-points, with r²SCAN's change to the finer mesh added. The other functionals had the starting moments of r²SCAN's magnetic states, and tried no others. Bader's charges are from critic2. Neighbours are listed out to 2.38 Å, or to 1.22 times the nearest one's distance if that is more, and gaps are those on the k-mesh. There is no spin–orbit coupling, zero-point motion or temperature.", "known_errors": "Values of this sort haven't been checked against measurements. In a few tests, a finer k-mesh, a thicker slab or single points in a second code, our DFT code, moved a guest's change in the relaxed work by about 0.01 eV, or under 1% of its cell's work. A harder search of 9 random cases moved none by over 0.01 eV. Those forms are included, but a face, or a guest on a site, may have a lower one too. The changes in the rigid work and the traction depend far more on the guest's form, and on how it lies to the cut: with N in AlN, two equally low forms give the first as 0.0 and −1.0 eV. ", "change_in_the_relaxed_work_eV_per_guest": {"r2SCAN": -1.59, "PBEsol": -1.15, "r2SCAN+rVV10": -1.57, "HSE06": -1.66}, "agreement_on_that_change": "The methods agree on the sign. They span 0.51 eV, or 34% of their mean size.", "change_in_the_relaxed_work_percent": {"r2SCAN": -10.3, "PBEsol": -7.9, "r2SCAN+rVV10": -9.2, "HSE06": -11.2}, "change_in_the_rigid_work_eV_per_guest": {"r2SCAN": -1.57, "PBEsol": -1.2, "r2SCAN+rVV10": -1.54}, "change_in_the_peak_traction_percent": {"r2SCAN": -4.3, "PBEsol": -3.6, "r2SCAN+rVV10": -4.2}, "agreement_on_the_traction's_change": "The methods agree on the sign. They span 0.7 percentage points, or 17% of their mean size.", "relaxed_work_of_separation_J_per_m2": {"with_guests": {"r2SCAN": 3.33, "PBEsol": 3.27, "r2SCAN+rVV10": 3.75, "HSE06": 3.18}, "clean": {"r2SCAN": 3.71, "PBEsol": 3.55, "r2SCAN+rVV10": 4.13, "HSE06": 3.58}}, "peak_traction_GPa": {"with_guests": {"r2SCAN": 35.8, "PBEsol": 34.8, "r2SCAN+rVV10": 36.9}, "clean": {"r2SCAN": 37.4, "PBEsol": 36.0, "r2SCAN+rVV10": 38.6}}, "cut": {"bonds_broken_in_the_cell": "8 Ga–N of 1.95 Å", "outermost_atoms": "4 Ga + 4 N on both faces", "gap_between_its_atomic_planes_ang": 1.84}, "perfect_crystal_r2SCAN": {"space_group": "P6_3mc (186)", "conventional_cell_to_which_the_indices_refer": {"a_ang": 3.187, "c_ang": 5.192, "gamma": 120.0}, "gap_eV": 2.31, "atoms": [{"element": "Ga", "neighbours_ang": "4 N at 1.950", "bader_charge_e": 1.63}, {"element": "N", "neighbours_ang": "4 Ga at 1.950", "bader_charge_e": -1.63}]}, "guest_in_the_crystal_r2SCAN": {"distance_from_the_cut's_middle_ang": 0.92, "neighbours_ang": "4 N at 1.893", "bader_charge_e": 1.99, "expansion_along_the_normal_ang": 0.03, "gap_eV": 0.0, "starts_on_the_coarser_mesh": [{"start": "one of the search's", "ended": "as the one given"}, {"start": "a shake of the best", "energy_eV": 0.0}], "structure": {"cell_ang": [[6.375, -5.192, 0.0], [6.375, 5.192, 0.0], [0.0, 0.0, 11.075]], "atoms_ang": ["Ga 0.000 -0.001 0.945", "N 0.000 -1.949 0.916", "Ga 1.590 -2.596 1.851", "N 1.591 -4.557 1.846", "Ga 1.595 -0.003 3.699", "N 1.595 -1.958 3.691", "Ga 3.189 -2.597 4.613", "N 3.186 -4.553 4.617", "Ga 3.189 0.000 6.457", "N 3.193 -1.957 6.467", "Ga 4.787 -2.603 7.363", "N 4.783 -4.552 7.383", "Ga 4.788 0.016 9.230", "N 4.830 -1.976 9.257", "N 6.375 -4.496 10.154", "Ga 3.188 -0.003 0.929", "N 3.187 -1.959 0.923", "Ga 4.766 -2.605 1.852", "N 4.780 -4.554 1.848", "Ga 4.783 0.001 3.695", "N 4.786 -1.956 3.681", "Ga 6.375 -2.599 4.607", "N 6.375 -4.553 4.616", "Ga 6.375 0.002 6.456", "N 6.375 -1.955 6.455", "Ga 7.962 -2.603 7.363", "N 7.967 -4.552 7.383", "Ga 7.962 0.016 9.230", "N 7.919 -1.976 9.257", "Ga 9.574 -2.603 10.168", "N 9.565 -4.557 10.155", "Ga 6.375 0.017 0.922", "N 6.375 -1.976 0.864", "Ga 7.984 -2.605 1.852", "N 7.969 -4.554 1.848", "Ga 7.967 0.001 3.695", "N 7.963 -1.956 3.681", "Ga 9.561 -2.597 4.613", "N 9.563 -4.553 4.617", "Ga 9.560 0.000 6.457", "N 9.557 -1.957 6.467", "Ga 11.156 -2.598 7.379", "N 11.156 -4.558 7.390", "Ga 11.141 0.002 9.215", "N 11.150 -1.948 9.228", "Ga 12.750 -2.589 10.151", "N 12.750 -4.546 10.156", "Ga 9.561 -0.003 0.929", "N 9.562 -1.959 0.923", "Ga 11.159 -2.596 1.851", "N 11.159 -4.557 1.846", "Ga 11.155 -0.003 3.699", "N 11.155 -1.958 3.691", "Ga 12.750 -2.597 4.614", "N 12.750 -4.552 4.617", "Ga 12.750 -0.005 6.455", "N 12.750 -1.959 6.461", "Ga 14.343 -2.598 7.379", "N 14.343 -4.558 7.390", "Ga 14.358 0.002 9.215", "N 14.349 -1.948 9.228", "Ga 15.925 -2.603 10.168", "N 15.934 -4.557 10.155", "Ge 6.375 -2.598 10.153"]}}, "guest_on_a_face_r2SCAN": {"face": "upper", "height_over_the_host's_outermost_atom_ang": 0.11, "neighbours_ang": "1 N at 1.813, 2 N at 1.958", "bader_charge_e": 1.44, "moment_muB": 0.28, "slab_gap_eV": 0.93, "ionisation_energy_of_the_highest_filled_level_which_may_be_a_surface_state_eV": {"upper_face": 5.25, "lower_face": 5.15}, "moment_muB_per_cell": 1.0, "starts_on_the_coarser_mesh": [{"start": "one of the search's", "energy_eV": 0.46, "face": "upper", "height_over_the_host's_outermost_atom_ang": -0.83, "neighbours_ang": "2 N at 1.820, 1 N at 1.912, 1 N at 1.946"}, {"start": "a trial of moments", "energy_eV": 0.34, "face": "upper", "height_over_the_host's_outermost_atom_ang": -0.83, "neighbours_ang": "2 N at 1.818, 1 N at 1.912, 1 N at 1.946", "moment_muB": 0.0}, {"start": "a shake of the best", "energy_eV": 0.15, "face": "upper", "height_over_the_host's_outermost_atom_ang": -1.03, "neighbours_ang": "1 N at 1.798, 1 N at 1.834, 1 N at 1.914, 1 N at 1.949", "moment_muB": 0.01}, {"start": "the parted crystal", "ended": "as the one given"}, {"start": "a shake of the best", "energy_eV": 0.0}], "structure": {"cell_ang": [[6.375, -5.192, 0.0], [6.375, 5.192, 0.0], [0.0, 0.0, 21.8]], "atoms_ang": ["Ga 0.000 -0.171 6.597", "N 0.000 -1.967 6.357", "Ga 1.594 -2.589 7.153", "N 1.594 -4.540 7.226", "Ga 1.595 -0.025 9.130", "N 1.594 -1.971 9.096", "Ga 3.189 -2.597 9.999", "N 3.186 -4.553 10.003", "Ga 3.189 0.000 11.844", "N 3.193 -1.957 11.853", "Ga 4.803 -2.621 12.732", "N 4.780 -4.562 12.731", "Ga 4.787 0.014 14.696", "N 4.822 -1.952 14.628", "N 6.375 -4.449 15.340", "Ga 3.187 -0.171 6.596", "N 3.187 -1.967 6.355", "Ga 4.780 -2.589 7.152", "N 4.781 -4.540 7.226", "Ga 4.781 -0.025 9.130", "N 4.781 -1.971 9.092", "Ga 6.375 -2.599 9.994", "N 6.375 -4.553 10.002", "Ga 6.375 0.002 11.843", "N 6.375 -1.955 11.841", "Ga 7.946 -2.621 12.732", "N 7.970 -4.562 12.731", "Ga 7.962 0.014 14.696", "N 7.928 -1.952 14.628", "Ga 9.559 -2.737 15.248", "N 9.565 -4.538 15.476", "Ga 6.375 -0.171 6.597", "N 6.375 -1.968 6.355", "Ga 7.969 -2.589 7.152", "N 7.969 -4.540 7.226", "Ga 7.968 -0.025 9.130", "N 7.969 -1.971 9.092", "Ga 9.561 -2.597 9.999", "N 9.563 -4.553 10.003", "Ga 9.560 0.000 11.844", "N 9.557 -1.957 11.853", "Ga 11.152 -2.618 12.719", "N 11.156 -4.565 12.754", "Ga 11.140 0.048 14.650", "N 11.153 -1.908 14.621", "Ga 12.750 -2.736 15.243", "N 12.750 -4.531 15.479", "Ga 9.562 -0.171 6.596", "N 9.563 -1.967 6.355", "Ga 11.156 -2.589 7.153", "N 11.156 -4.540 7.226", "Ga 11.155 -0.025 9.130", "N 11.155 -1.971 9.096", "Ga 12.750 -2.597 10.001", "N 12.750 -4.552 10.003", "Ga 12.750 -0.005 11.841", "N 12.750 -1.959 11.847", "Ga 14.347 -2.618 12.719", "N 14.343 -4.565 12.754", "Ga 14.359 0.048 14.650", "N 14.346 -1.908 14.621", "Ga 15.940 -2.737 15.248", "N 15.934 -4.538 15.476", "Ge 6.375 -2.653 15.591"]}}, "clean_slab_r2SCAN": {"slab_gap_eV": 1.92, "ionisation_energy_of_the_highest_filled_level_which_may_be_a_surface_state_eV": 5.81, "largest_move_from_the_crystal's_sites_ang": 0.32}, "rigid_opening_with_guests_r2SCAN": {"columns": ["opening_ang", "energy_J_per_m2", "traction_GPa", "gap_eV", "largest_moment_muB"], "rows": ["0 | 0.0 | 0.24 | 0.0 | –", "0.25 | 0.486 | 31.6 | 0.0 | –", "0.45 | 1.174 | 35.8 | 0.0 | –", "0.65 | 1.867 | 32.9 | 0.0 | –", "0.9 | 2.588 | 25.8 | 0.0 | 0.23", "1.4 | 3.532 | 13.3 | 0.0 | 0.3", "2.2 | 4.136 | 3.98 | 0.0 | 0.29", "apart | 4.398 | – | 0.0 | 0.28"]}, "rigid_opening_clean_r2SCAN": {"columns": ["opening_ang", "energy_J_per_m2", "traction_GPa", "gap_eV"], "rows": ["0 | 0.0 | 0.19 | 2.31", "0.25 | 0.491 | 32.5 | 2.12", "0.45 | 1.204 | 37.4 | 1.92", "0.65 | 1.931 | 35.0 | 1.71", "0.9 | 2.73 | 28.5 | 1.45", "1.4 | 3.792 | 15.0 | 1.02", "2.2 | 4.479 | 4.8 | 0.72", "apart | 4.778 | – | 0.74"]}, "run_times": ["r²SCAN relaxation of the crystal, in VASP (4 atoms): 266 s on 16 vCPUs (AMD EPYC).", "a search of cuts and their faces on the learned potential PET-MAD (16 atoms): 116 s on 16 vCPUs (AMD EPYC).", "r²SCAN relaxation of a slab, in VASP (16 atoms): 957 s on 16 vCPUs (AMD EPYC).", "r²SCAN relaxation of a slab, from a shake, in VASP (16 atoms): 682 s on 16 vCPUs (AMD EPYC).", "a search of faces in a wider cell on the learned potential PET-MAD (64 atoms): 796 s on 16 vCPUs (AMD EPYC).", "r²SCAN relaxation of a slab, in VASP, 7 runs (64 atoms): 1,325 to 7,637 s each on 32 vCPUs (AMD EPYC).", "r²SCAN relaxation of a slab, from a shake, in VASP, 3 runs (64 atoms): 5,684 to 14,462 s each on 32 vCPUs (AMD EPYC, Intel Xeon).", "a search of a guest's sites on the learned potential PET-MAD (64 atoms): 284 s on 16 vCPUs (Intel Xeon).", "r²SCAN single point of the closed cell, in VASP, 5 runs (64 atoms): 371 to 2,426 s each on 32 vCPUs (AMD EPYC, Intel Xeon).", "r²SCAN single point of a slab, in VASP, 8 runs (64 atoms): 1,349 to 5,386 s each on 32 vCPUs (AMD EPYC, Intel Xeon).", "r²SCAN single point of a partly opened cut, in VASP, 12 runs (64 atoms): 931 to 12,607 s each on 32 vCPUs (AMD EPYC, Intel Xeon).", "PBEsol relaxation of the crystal, in VASP (4 atoms): 34 s on 16 vCPUs (AMD EPYC).", "PBEsol single point of the closed cell, in VASP, 2 runs (64 atoms): 658 to 848 s each on 32 vCPUs (AMD EPYC).", "PBEsol single point of a slab, in VASP, 6 runs (64 atoms): 1,044 to 2,993 s each on 32 vCPUs (AMD EPYC, Intel Xeon).", "PBEsol single point of a partly opened cut, in VASP, 2 runs (64 atoms): 614 to 945 s each on 32 vCPUs (AMD EPYC).", "r²SCAN+rVV10 single point of the closed cell, in VASP, 2 runs (64 atoms): 1,183 to 2,118 s each on 32 vCPUs (AMD EPYC).", "r²SCAN+rVV10 single point of a slab, in VASP, 5 runs (64 atoms): 1,398 to 9,302 s each on 32 vCPUs (AMD EPYC, Intel Xeon).", "r²SCAN+rVV10 single point of a partly opened cut, in VASP, 2 runs (64 atoms): 1,674 to 3,103 s each on 32 vCPUs (AMD EPYC, Intel Xeon).", "HSE06 single point of the closed cell, in VASP, 2 runs (64 atoms): 3,722 to 5,524 s each on 32 vCPUs (AMD EPYC).", "HSE06 single point of a slab, in VASP, 3 runs (64 atoms): 10,898 to 18,403 s each on 32 vCPUs (AMD EPYC, Intel Xeon).", "r²SCAN trial of moments, in VASP, 2 runs (64 atoms): 1,807 to 4,604 s each on 32 vCPUs (AMD EPYC, Intel Xeon).", "r²SCAN relaxation of the crystal with its guest, in VASP (64 atoms): 4,051 s on 32 vCPUs (AMD EPYC).", "r²SCAN relaxation of the crystal with its guest, from a shake, in VASP (64 atoms): 4,491 s on 32 vCPUs (Intel Xeon)."]}